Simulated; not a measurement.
{"property": "nucleation of a metal on a surface: a small cluster, flat against heaped", "metal": "Rh", "atoms": 6, "substrate": "Pt(111)", "series": ["Rh clusters on Pt(111), by the number of atoms", "Clusters of 6 atoms on Pt(111), by the metal", "Clusters of 6 Rh atoms, by the substrate"], "slab": "The slab was cut from the bulk crystal, and its lowest 32 atoms are held. Its cell has 64 atoms.", "method": "Plane-wave PAW DFT, with a dipole correction, a 3×3 k-mesh and 0.15 eV of Gaussian smearing, from which the energies are extrapolated to none. r²SCAN+rVV10 (cutoff 570 eV) chose the structures. RPBE (420 eV) and PBEsol (420 eV) relaxed those again wherever they give a value, with no wider search. Each of these has its own lattice constant. In the DFT code each final energy had a search for lower electronic states with collinear spins, which doesn't try every magnetic order. There is no spin–orbit, zero-point or thermal term, and no vibrations were calculated. The free atom is in each method's lowest state, which needn't be the real atom's.", "search": "The learned potentials PET-MAD-S v1.6.0 and PET-OMat-S v1.0.0 (with D3) relaxed 200 random, grown and altered starts, and any that split or came within 4.3 Å of its periodic image was dropped. r²SCAN+rVV10 at 450 eV on a 2×2 k-mesh shifted off Γ began to relax 20 of their low structures, and went on with 6, of which 2 had the full settings. A potential also chose some of the relaxations' steps, but every structure here ends on DFT's own forces (at most 0.06 eV/Å, or 0.08 in the other relaxed methods).", "definitions": "A cluster is heaped if an atom sits on top of others, or stands over 1.2 Å above one and clearly further from the slab, so an upright one counts. Any other is called flat, and can be tilted, puckered or even three-dimensional. Either may be a saddle. One under which a bond of the slab has parted counts apart, as reacted. Reactions, alloying and defects weren't searched for. But for their difference, the energies are of the lower of flat and heaped, and a positive binding is a gain.", "known_errors": "This method missed our own marks against measurements. In r²SCAN+rVV10, dimers' binding on metals had a median error of 47% (0.09 eV; always guessing the measured median gives 34%), too strong in 6 of 14, with the right sign in 10 of 11 changes over 0.1 eV. Lone atoms' binding, nearly all on metals, had a median error of 26% (0.53 eV; always guessing the measured median gives 15%), too strong in 21 of 26, with the right sign in 48 of 62 changes over 0.1 eV. Whether the flat cluster of six is the lower gave the observed wetting in 50 of 59 pairs, and wrongly said 'wets' in 9 and 'does not wet' in 0, while guessing that metals alone are wetted gets 50. No nitride, silica or passivated face was among these. A search of twice the effort from another seed, on 25 random pairs of this sort, ended over 0.1 eV lower for 8 of 129 structures and as much higher for 1 (by at most 1.2 eV, or 11% of that one's binding against free atoms). It found 6 forms that the first hadn't, and missed 3. With a denser mesh (and a metal one layer thicker) or a wider sheet, the binding per atom of 12 clusters of four against free atoms moved by at most 0.09 eV (2%). Heaped less flat moved by at most 0.11 eV (10% of its mean size), but for one case whose new search missed the lowest heap, by 2.0 eV.", "doubts": ["Some of these results are doubtful; see the notes after them."], "energies_eV": {"heaped less flat, for the whole cluster (positive if flat is lower)": {"r²SCAN+rVV10": 0.75, "RPBE": 0.75, "PBEsol": 0.96}, "binding per atom, against lone adatoms": {"r²SCAN+rVV10": 0.74, "RPBE": 0.59, "PBEsol": 0.85}, "binding of the last atom, against a lone adatom": {"r²SCAN+rVV10": 0.94, "RPBE": 0.9, "PBEsol": 1.33}, "energy per atom over the bulk metal": {"r²SCAN+rVV10": 0.88, "RPBE": 0.79, "PBEsol": 1.02}, "binding per atom, against free atoms": {"r²SCAN+rVV10": 4.9, "RPBE": 4.19, "PBEsol": 5.65}, "binding against two clusters, of 4 and 2 atoms": {"r²SCAN+rVV10": 1.25, "RPBE": 1.17, "PBEsol": 1.77}, "binding against two clusters, of 3 and 3 atoms": {"r²SCAN+rVV10": 1.13, "RPBE": 1.08, "PBEsol": 1.75}}, "agreement_on_the_sign": {"heaped less flat, for the whole cluster (positive if flat is lower)": "all 3 methods agree", "binding per atom, against lone adatoms": "all 3 methods agree"}, "changes_of_form": ["The methods' values for the flat cluster are of unlike magnetic states, whose atoms' moments sum to 8.0 μB in r²SCAN+rVV10, 2.8 μB in RPBE and 0.0 μB in PBEsol."], "structures_in_r²SCAN+rVV10": {"surface_cell_ang": [[11.1, 0.0], [5.55, 9.62]], "flat": {"shape": "planar", "raised_atoms": 0, "distances_between_neighbours_ang": [2.57, 2.57, 2.57, 2.63, 2.63, 2.63, 2.63, 2.63, 2.63], "each_atom's_nearest_in_the_slab_ang": ["Pt 2.64, Pt 2.67, Pt 2.67", "Pt 2.59, Pt 2.59, Pt 2.65", "Pt 2.64, Pt 2.66, Pt 2.66", "Pt 2.64, Pt 2.67, Pt 2.67", "Pt 2.59, Pt 2.59, Pt 2.65", "Pt 2.59, Pt 2.59, Pt 2.65"], "heights_over_the_clean_slab's_highest_atom_but_H_ang": [2.04, 2.08, 2.04, 2.04, 2.08, 2.07], "largest_move_of_a_slab_atom_but_H_ang": 0.15, "bader_charge_e": 0.8, "atoms'_Hirshfeld_moments_muB": [1.4, 1.3, 1.4, 1.4, 1.3, 1.3], "moment_of_the_cell_muB": 14.2, "work_function_eV": 4.56, "binding_within_the_cluster_lifted_off_and_frozen_eV": 13.6, "binding_of_that_frozen_cluster_to_the_slab_eV": 15.82, "distance_to_its_periodic_image_ang": 5.8, "atoms_from_its_middle_ang": ["Rh -1.28 0.74 -0.02", "Rh 0.00 3.03 0.02", "Rh 1.28 0.74 -0.02", "Rh 0.00 -1.48 -0.02", "Rh 2.63 -1.52 0.02", "Rh -2.63 -1.52 0.01"], "nearest_slab_atoms_ang": ["Pt -1.41 -2.51 -2.04", "Pt -2.87 0.04 -2.04", "Pt -1.47 2.47 -2.04", "Pt 1.41 -2.51 -2.04", "Pt 1.47 2.47 -2.03", "Pt 2.88 0.04 -2.03", "Pt 0.00 0.00 -2.20", "Pt -4.20 -2.42 -1.91", "Pt 4.20 -2.42 -1.91", "Pt 0.00 4.84 -1.91"]}, "heaped": {"shape": "three-dimensional", "raised_atoms": 1, "distances_between_neighbours_ang": [2.51, 2.54, 2.54, 2.54, 2.56, 2.56, 2.63, 2.63, 2.69, 2.69], "each_atom's_nearest_in_the_slab_ang": ["Pt 2.59, Pt 2.61, Pt 2.63", "Pt 2.59, Pt 2.61, Pt 2.63", "Pt 2.55, Pt 2.68, Pt 2.87", "Pt 2.58, Pt 2.58, Pt 2.69", "Pt 2.55, Pt 2.68, Pt 2.86", "Pt 3.64"], "heights_over_the_clean_slab's_highest_atom_but_H_ang": [2.02, 2.02, 2.12, 1.96, 2.12, 3.43], "largest_move_of_a_slab_atom_but_H_ang": 0.19, "bader_charge_e": 0.85, "atoms'_Hirshfeld_moments_muB": [1.3, 1.3, 1.5, 1.4, 1.5, 1.5], "moment_of_the_cell_muB": 17.3, "work_function_eV": 4.63, "binding_within_the_cluster_lifted_off_and_frozen_eV": 15.43, "binding_of_that_frozen_cluster_to_the_slab_eV": 13.24, "distance_to_its_periodic_image_ang": 6.6, "atoms_from_its_middle_ang": ["Rh 0.83 -1.94 -0.26", "Rh 2.10 0.25 -0.26", "Rh 0.54 2.28 -0.16", "Rh -1.76 1.01 -0.32", "Rh -1.71 -1.61 -0.16", "Rh 0.00 0.00 1.16"], "nearest_slab_atoms_ang": ["Pt -2.07 -0.46 -2.42", "Pt -0.64 2.03 -2.41", "Pt 2.24 -2.90 -2.21", "Pt 3.63 -0.49 -2.21", "Pt 0.75 -0.43 -2.38", "Pt -0.62 -2.94 -2.21", "Pt 2.24 2.01 -2.21", "Pt -3.45 1.99 -2.17", "Pt -3.39 -2.88 -2.10", "Pt 0.80 4.38 -2.10"]}}, "lone_adatom": {"binding_against_the_free_atom_eV": {"r²SCAN+rVV10": 4.17, "RPBE": 3.6, "PBEsol": 4.8}, "in_r²SCAN+rVV10": {"each_atom's_nearest_in_the_slab_ang": ["Pt 2.48, Pt 2.48, Pt 2.50"], "heights_over_the_clean_slab's_highest_atom_but_H_ang": [1.82], "largest_move_of_a_slab_atom_but_H_ang": 0.16, "bader_charge_e": 0.27, "atoms'_Hirshfeld_moments_muB": [1.2], "moment_of_the_cell_muB": 6.1, "work_function_eV": 5.19}}, "free_atom's_unpaired_electrons": {"r²SCAN+rVV10": 3.0, "RPBE": 3.0, "PBEsol": 3.0}, "bulk_metal_cohesive_energy_eV": {"r²SCAN+rVV10": 5.79, "RPBE": 4.99, "PBEsol": 6.68}, "clean_slab_in_r²SCAN+rVV10": {"work_function_eV": 5.83}, "other_runs": "Those of the lone adatom, the clean slab and the other references are in this pair's record of two atoms, and each smaller cluster's in its own.", "notes_on_the_results": {"doubts": ["Under the lone adatom, the slab's own moment changed by +5 μB in r²SCAN+rVV10.", "Under the flat cluster of 5, the slab's own moment changed by +9 μB in r²SCAN+rVV10.", "Under the heaped cluster, the slab's own moment changed by +9 μB in r²SCAN+rVV10.", "The program questioned the state or energy of the heaped cluster in RPBE (unconfirmed_state), the heaped cluster in PBEsol (unconfirmed_state) and the clean slab in r²SCAN+rVV10 (unconfirmed_nonmagnetic_state)."]}, "run_times": ["search for a cluster's structures on the learned potential PET-MAD-S v1.6.0 (70 atoms): 352 s on 8 vCPUs (Intel Xeon).", "search for a cluster's structures on the learned potential PET-OMat-S v1.0.0 (70 atoms): 365 s on 8 vCPUs (AMD EPYC).", "r²SCAN+rVV10 points of a first look at a cluster (first steps chosen on PET-MAD-S v1.6.0, corrected to them), in the DFT code, 11 runs (70 atoms): 306 to 711 s each on 8 vCPUs (AMD EPYC, Intel Xeon).", "r²SCAN+rVV10 points of a first look at a cluster (first steps chosen on PET-OMat-S v1.0.0, corrected to them), in the DFT code, 9 runs (70 atoms): 241 to 636 s each on 8 vCPUs (AMD EPYC, Intel Xeon).", "r²SCAN+rVV10 points that relax a cluster (first steps chosen on PET-MAD-S v1.6.0, corrected to them), in the DFT code (70 atoms): 609 s on 8 vCPUs (Intel Xeon).", "r²SCAN+rVV10 points that relax a cluster, with the search for lower states (first steps chosen on PET-MAD-S v1.6.0, corrected to them), in the DFT code, 2 runs (70 atoms): 1,271 to 1,548 s each on 16 vCPUs (Intel Xeon).", "RPBE points that relax a cluster, with the search for lower states (first steps chosen on PET-MAD-S v1.6.0, corrected to them), in the DFT code, 2 runs (70 atoms): 500 to 3,523 s each on 16 vCPUs (AMD EPYC, Intel Xeon).", "PBEsol points that relax a cluster, with the search for lower states (first steps chosen on PET-MAD-S v1.6.0, corrected to them), in the DFT code, 2 runs (70 atoms): 561 to 797 s each on 16 vCPUs (AMD EPYC).", "r²SCAN+rVV10 single points of a cluster lifted off its slab, with the search for lower states, in the DFT code, 2 runs (6 atoms): 472 to 828 s each on 8 vCPUs (AMD EPYC, Intel Xeon)."]}